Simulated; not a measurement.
{"formula": "HfZrIr6", "space_group": "P4/mmm", "property": "Bader charges", "method": {"name": "r²SCAN, with Bader's analysis of the density", "program": "our DFT code", "known_error": "In our tests on over 100 crystals, our DFT code's and VASP's mean charges of an element differed by 0.01 e in the median, and by about 0.3 e at most, in perchlorates, where our DFT code's match a calculation with all the electrons."}, "notes": ["A Bader charge is not an oxidation state: in a salt it's usually smaller, and in an alloy it also counts how the atoms share the space.", "Our own script averages the atoms' charges, and gives any maximum of the density on a bond between two like atoms of a non-metal or metalloid to those atoms.", "Electrons between the atoms, as in an electride, count as an atom's unless the density has a maximum there.", "The values leave out spin–orbit coupling."], "structure": {"cell": {"a": 5.585, "c": 3.949}, "sites": [["Hf", "1a", 0, 0, 0], ["Zr", "1c", 0.5, 0.5, 0], ["Ir", "2f", 0, 0.5, 0], ["Ir", "4k", 0.2489, 0.2489, 0.5]], "relaxed_in": "r²SCAN", "starting_structure": "a guess, made by putting other elements into another crystal's structure, and relaxing or resizing it with learned potentials"}, "values": {"mean_charges_e": {"Hf": 1.9, "Zr": 1.85, "Ir": -0.63}, "mean_basin_volumes_Å3": {"Hf": 10.8, "Zr": 10.9, "Ir": 16.9}}, "ground_state": {"method": "r²SCAN", "program": "our DFT code", "energy_above_hull_meV_per_atom": 1, "magnetic_order": "none"}, "run_times": {"this_property": ["Our DFT code, r²SCAN single point with Bader charges (8 atoms, 700 k-points): 23 s on 4 vCPUs (AMD EPYC)."]}}